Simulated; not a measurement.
{"film": "amorphous InGaZnO₄", "defect": "an oxygen vacancy", "series": "Oxygen vacancies in amorphous InGaZnO₄, from site to site", "method": "Plane-wave PAW DFT in our DFT code, at the one k-point (¼, ¼, ¼) and at the film's own fixed lattice. r²SCAN found the structures, with the middle of a smooth cutoff at 330 eV in the searches and then at 540 eV. HSE06, DD-PBE0 and HISS are single points at those structures, at 510 eV. DD-PBE0 has 1/ε∞ = 0.276 of exact exchange, by the film's calculated ε∞, and HISS is a double range-separated hybrid. An even number of electrons was relaxed without spin, and then tested for a lower magnetic state in r²SCAN, but in the hybrids only at saddles with a narrow gap. \"HSE06, relaxed\" is no single point, but has each structure converged again in HSE06. At each charge DFT relaxed starting structures about the site, and for a full shell that stayed there a learned potential proposed more. The lowest form at the site was taken, which needn't be the lowest in the cell. Where hops were searched, it then settled, step by step, into any lower minimum that it reaches with its electrons kept, either over less than 0.2 eV or, if that minimum is no hop away, by a way no higher than its lowest hop. Values are for the settled form unless they say otherwise. A vacancy lies at that O site of the perfect film which is left over when all O are matched to those by the least movement, so it can move while trapped electrons stay on some of the same metals. An ionised one often settles at another site, and its main level then includes that move. Annealing, which wasn't done, would let an ionised one find lower sites and the glass close up further about it, and so raise its levels. A hop moves an O or H by over 1.5 Å to another site, or changes what an H is bonded to. It keeps any trapped electrons at every minimum and saddle on its way, and in r²SCAN has a barrier back of at least 0.15 eV. Its barrier is r²SCAN's highest saddle over the start, with no zero-point energy or correction for images. Where it has several, those within 0.1 eV of that one were tested too, and some lower ones, as where its prefactor is large. Its rate adds the waiting time over any of them that lengthens the wait by a quarter or more in some method. An untested one may still be the slowest. A rate is along that one way, and counts no time in any minimum but the start. A hop's end may fall further. A single hop may be undone, so these aren't the activation energies of diffusion. Climbing-image nudged elastic bands (NEBs) ran towards the likeliest neighbouring minima. A saddle was sought at each hump, and any that converged was relaxed down both sides, until saddles, or NEBs with no hump, joined the two ends, or a few rounds had run. The lowest hops found are given, with each sort of end in turn. Rates are from harmonic transition-state theory with quantum modes and no thermal expansion, times Skodje and Truhlar's tunnelling factor for a parabolic barrier. A prefactor is one saddle's rate divided by exp(−barrier/kT), so it includes the zero-point energy, which the barrier leaves out. Every method's rate has r²SCAN's prefactor, in which any other mode within 15 cm⁻¹ of zero counts as 15. The modes are the whole cell's, at the lower cutoff. Structures and charges are r²SCAN's. In, Ga and Zn count as bonded to O within 2.65, 2.35 and 2.5 Å, and to H within 2.45, 2.2 and 2.25. A bond to O is broken or made if it passes that by 0.15 Å on both sides. Coordinates are in Å from the O, the vacant site, the H or the middle of two H.", "film's_making": "The film is modelled by 8 cubic, periodic and stoichiometric cells of 168 atoms, with no surface and no hydrogen of their own. A learned potential cooled each from a melt, at 10 K/ps from 1,900 to 700 K, at no pressure. r²SCAN relaxed the cells to zero pressure, though a cube keeps a shear stress of about 1 GPa, and aged them: it put a vacancy (neutral, and +2) or a proton at each O, or a hydride beside each metal atom, relaxed, undid that and relaxed again, and kept any form that was over 0.04 eV lower with no O–O or metal–metal bond. A wider search can still find lower ones. A sputtered or ALD film isn't made so, and its structure may differ.", "known_errors": "At 34 sites r²SCAN's search was repeated with twice the effort and another seed. Of their 50 lowest barriers, 37 stayed within 0.05 eV. The rest moved by a median of 24%, and three several-fold, mostly as the defect began in another form. At the full cutoff and with opposite finite differences, 12 hops' r²SCAN prefactors moved by 0.08 of a decade (root mean square; 20%), but the harmonic approximation itself wasn't tested. Converged again in cells eight times as large, in r²SCAN at the lower cutoff, 61 barriers moved by 0.10 eV (root mean square; 12% of their mean), and most where the defect rearranges the film widely. Nine more had saddles whose filled level lay over r²SCAN's conduction edge or within 0.3 eV of it, and at least four of those ionised. Even with their electrons kept at the defect, the nine fell by 25% on average (17% in HSE06 at those structures), and two by over 75%. At the same structures, 31 r²SCAN barriers differed in VASP by 0.05 eV (root mean square; 6%). Against the RPA at the same structures, 36 barriers of defects with H were on average 12% lower in r²SCAN, and 7 to 8% in HSE06 and DD-PBE0, while HISS's scattered by 12%. For 24 of bare vacancies, the root mean square difference was 5% in HSE06 and DD-PBE0, 10% in r²SCAN and 14% in HISS. ", "lab_check": "We found no measured barrier or rate that is known to be this defect's, so these values are unchecked. Models of films' anneals and transistors' drift that were built on like calculations have missed their tests against measurements.", "cell": {"atoms": "In24 Ga24 Zn24 O96", "side_Å": 12.92, "film's_density_g/cm³": 5.84}, "site": "cell 8, site 155 (In3Zn), an O that was chosen at random, apart from its cell's others", "charges": [{"charge": "+2", "start": {"vacant_O_site_in_the_perfect_film": {"its_metals_(and_how_many_O_each_has)": "In at 2.06 Å (4 O), Zn at 2.16 Å (5 O), In at 2.21 Å (6 O), In at 2.24 Å (6 O)", "Bader_charge_e": -1.27, "electron's_potential_energy_over_the_mean_at_O_eV": 0.2}}, "search": "12 relaxations at neighbouring places, 19 NEBs and 20 saddles", "hops": [{"hop": "the vacancy moves", "saddles_on_the_way": 1, "film's_change": {"furthest_move": "O by 3.16 Å", "move_over_0.5_Å": "4 O, 1 In and 1 Zn", "bonds_broken": "1 In–O, 1 Ga–O and 2 Zn–O", "bonds_made": "2 In–O and 2 Zn–O"}, "saddle": {"its_unstable_mode_moves_most": "O", "moving_O's_metals": "In at 2.02 Å (5 O), Zn at 2.13 Å (4 O), In at 2.38 Å (6 O)", "atoms_within_3.5_Å_of_the_moving_O_xyz": "O 0.00 0.00 0.00; In -0.14 -1.75 0.99; Zn 1.55 1.27 0.71; In -2.00 0.63 -1.12; Ga 1.22 0.54 -2.12; O 1.27 2.06 -1.03; O -0.53 0.36 -2.63; O -1.60 2.53 -0.25; O 0.63 1.85 2.32; O 0.12 -2.85 -1.03; O -0.49 -0.69 3.09; Zn -1.09 2.66 1.70; O -2.79 -1.36 -1.26; Ga -0.22 3.22 -1.27", "imaginary_wavenumber_cm⁻¹": 88}, "end": {"metals_about_the_emptied_site": "InGaZn"}, "end_over_the_start_eV": {"r²SCAN": -0.31, "HSE06": -0.4, "DD-PBE0": -0.45, "HISS": -0.62, "HSE06, relaxed": -0.4}, "barrier_eV": {"r²SCAN": 0.65, "HSE06": 0.63, "DD-PBE0": 0.63, "HISS": 0.61, "HSE06, relaxed": 0.63}, "barrier's_range_across_methods": {"eV": 0.04, "percent_of_their_mean": 7}, "zero-point_change_eV": 0.0, "rates": {"100 °C": {"prefactor_THz": 2.5, "log10_of_the_rate_per_second": {"r²SCAN": 3.6, "HSE06": 3.8, "DD-PBE0": 3.9, "HISS": 4.2, "HSE06, relaxed": 3.9}, "range_in_decades": 0.6}, "250 °C": {"prefactor_THz": 2.7, "log10_of_the_rate_per_second": {"r²SCAN": 6.2, "HSE06": 6.3, "DD-PBE0": 6.4, "HISS": 6.6, "HSE06, relaxed": 6.4}, "range_in_decades": 0.4}, "400 °C": {"prefactor_THz": 2.7, "log10_of_the_rate_per_second": {"r²SCAN": 7.6, "HSE06": 7.7, "DD-PBE0": 7.7, "HISS": 7.9, "HSE06, relaxed": 7.7}, "range_in_decades": 0.3}}}, {"hop": "the vacancy moves", "saddles_on_the_way": 1, "film's_change": {"furthest_move": "O by 2.07 Å", "move_over_0.5_Å": "1 O", "bonds_broken": "1 In–O and 1 Ga–O", "bonds_made": "1 In–O and 1 Zn–O"}, "saddle": {"its_unstable_mode_moves_most": "O", "moving_O's_metals": "In at 2.02 Å (5 O), In at 2.04 Å (5 O), Zn at 2.42 Å (5 O)", "atoms_within_3.5_Å_of_the_moving_O_xyz": "O 0.00 0.00 0.00; In -1.95 0.38 -0.38; In 2.00 0.13 -0.38; Zn -0.34 1.68 1.71; O 1.56 0.97 1.96; O -1.05 0.17 -2.52; O -2.23 0.88 1.65; O 0.38 -2.28 2.05; Ga 0.17 -1.17 -2.88; In -0.72 -3.07 0.27; O 1.92 -1.14 -2.28; O 3.12 -1.15 0.64; In -0.46 2.28 -2.54; O -2.17 2.32 -1.34; In 0.81 -0.51 3.36", "imaginary_wavenumber_cm⁻¹": 148}, "end": {"metals_about_the_emptied_site": "In2Ga"}, "end_over_the_start_eV": {"r²SCAN": 0.21, "HSE06": 0.23, "DD-PBE0": 0.23, "HISS": 0.26, "HSE06, relaxed": 0.22}, "barrier_eV": {"r²SCAN": 0.73, "HSE06": 0.71, "DD-PBE0": 0.71, "HISS": 0.72, "HSE06, relaxed": 0.7}, "barrier's_range_across_methods": {"eV": 0.03, "percent_of_their_mean": 5}, "zero-point_change_eV": -0.01, "rates": {"100 °C": {"prefactor_THz": 15.0, "log10_of_the_rate_per_second": {"r²SCAN": 3.3, "HSE06": 3.6, "DD-PBE0": 3.6, "HISS": 3.4, "HSE06, relaxed": 3.7}, "range_in_decades": 0.4}, "250 °C": {"prefactor_THz": 15.0, "log10_of_the_rate_per_second": {"r²SCAN": 6.1, "HSE06": 6.4, "DD-PBE0": 6.4, "HISS": 6.2, "HSE06, relaxed": 6.4}, "range_in_decades": 0.3}, "400 °C": {"prefactor_THz": 15.0, "log10_of_the_rate_per_second": {"r²SCAN": 7.7, "HSE06": 7.9, "DD-PBE0": 7.9, "HISS": 7.8, "HSE06, relaxed": 7.9}, "range_in_decades": 0.2}}}, {"hop": "the vacancy moves", "saddles_on_the_way": 1, "film's_change": {"furthest_move": "O by 3.46 Å", "move_over_0.5_Å": "7 O, 1 Zn and 3 In", "bonds_broken": "5 In–O, 3 Ga–O and 2 Zn–O", "bonds_made": "4 In–O and 3 Zn–O"}, "saddle": {"its_unstable_mode_moves_most": "O", "moving_O's_metals": "In at 1.98 Å (5 O), In at 2.00 Å (5 O)", "atoms_within_3.5_Å_of_the_moving_O_xyz": "O 0.00 0.00 0.00; In 1.01 -1.36 1.02; In -1.66 0.74 -0.83; Ga 1.97 0.42 -1.46; O 2.72 -0.33 0.07; O 1.65 2.11 -0.66; O -2.39 -1.36 -1.01; O -1.20 2.68 0.05; O 0.64 -2.84 -0.59; Zn 2.44 1.53 1.03; O 1.39 -0.96 -2.60; Ga -1.22 -2.80 -0.80; Zn -0.48 2.70 1.98; O -1.69 -2.74 1.05; Ga 0.26 3.30 -0.89; O 0.16 -0.57 3.38; O -1.61 0.81 -2.92; O 1.27 1.91 2.56", "imaginary_wavenumber_cm⁻¹": 130}, "end": {"metals_about_the_emptied_site": "In2Ga2"}, "end_over_the_start_eV": {"r²SCAN": -0.41, "HSE06": -0.49, "DD-PBE0": -0.5, "HISS": -0.6, "HSE06, relaxed": -0.5}, "barrier_eV": {"r²SCAN": 0.81, "HSE06": 0.75, "DD-PBE0": 0.75, "HISS": 0.68, "HSE06, relaxed": 0.73}, "barrier's_range_across_methods": {"eV": 0.12, "percent_of_their_mean": 17}, "zero-point_change_eV": -0.02, "rates": {"100 °C": {"prefactor_THz": 510.0, "log10_of_the_rate_per_second": {"r²SCAN": 3.8, "HSE06": 4.6, "DD-PBE0": 4.6, "HISS": 5.5, "HSE06, relaxed": 4.8}, "range_in_decades": 1.7}, "250 °C": {"prefactor_THz": 560.0, "log10_of_the_rate_per_second": {"r²SCAN": 7.0, "HSE06": 7.5, "DD-PBE0": 7.5, "HISS": 8.2, "HSE06, relaxed": 7.7}, "range_in_decades": 1.2}, "400 °C": {"prefactor_THz": 590.0, "log10_of_the_rate_per_second": {"r²SCAN": 8.7, "HSE06": 9.2, "DD-PBE0": 9.2, "HISS": 9.6, "HSE06, relaxed": 9.3}, "range_in_decades": 0.9}}}]}, {"charge": "0", "start": {"vacant_O_site_in_the_perfect_film": {"its_metals_(and_how_many_O_each_has)": "In at 2.06 Å (4 O), Zn at 2.16 Å (5 O), In at 2.21 Å (6 O), In at 2.24 Å (6 O)", "Bader_charge_e": -1.27, "electron's_potential_energy_over_the_mean_at_O_eV": 0.2}, "trapped_electrons": {"of_the_highest_filled_level": "In with 4 O has 18% (and gains 0.63 e), In with 3 O has 17% (and gains 0.53 e)", "closest_of_those_metals": "In–In at 2.81 Å, against 3.59 in the perfect film"}}, "search": "13 relaxations at neighbouring places, 13 NEBs and 13 saddles", "ionising": "It can give electrons to the conduction band. That is only an upper bound, and has no rate, since the band lies well over its true edge at this k-point.", "hops": [{"hop": "the vacancy moves", "saddles_on_the_way": 2, "film's_change": {"furthest_move": "O by 2.52 Å", "move_over_0.5_Å": "2 O, 1 In and 1 Ga", "bonds_broken": "1 In–O and 2 Ga–O", "bonds_made": "4 In–O and 1 Ga–O"}, "saddle": {"its_unstable_mode_moves_most": "O", "moving_O's_metals": "Zn at 1.94 Å (4 O), In at 2.12 Å (5 O), In at 2.28 Å (5 O)", "atoms_within_3.5_Å_of_the_moving_O_xyz": "O 0.00 0.00 0.00; Zn -1.48 1.11 0.59; In 0.96 -0.91 -1.66; In -0.01 -1.25 1.91; Ga 1.69 1.26 1.46; O -1.25 0.69 2.53; O 1.59 2.46 0.02; O 2.18 -1.95 -0.44; O -1.23 -2.11 -1.80; In -2.70 -0.59 -1.53; O -3.13 0.00 0.44; O -0.48 -3.15 0.87; Zn -0.12 3.32 -0.61; O -1.92 2.87 -0.01", "imaginary_wavenumber_cm⁻¹": 158}, "end": {"trapped_electrons": {"of_the_highest_filled_level": "Ga with 3 O has 20% (and gains 0.63 e), In with 5 O has 15% (and gains 0.49 e)", "closest_of_those_metals": "Ga–In at 2.96 Å, against 3.48 in the perfect film"}, "metals_about_the_emptied_site": "InGaZn"}, "end_over_the_start_eV": {"r²SCAN": 0.07, "HSE06": 0.17, "DD-PBE0": 0.18, "HISS": 0.26, "HSE06, relaxed": 0.18}, "barrier_eV": {"r²SCAN": 1.21, "DD-PBE0": 1.53, "HISS": 1.8, "HSE06, relaxed": 1.42}, "barrier's_range_across_methods": {"eV": 0.59, "percent_of_their_mean": 40}, "zero-point_change_eV": -0.04, "rates": {"100 °C": {"prefactor_THz": 45.0, "log10_of_the_rate_per_second": {"HSE06": -5.7, "DD-PBE0": -6.9, "HISS": -10.6, "HSE06, relaxed": -5.6}, "range_in_decades": 5.1}, "250 °C": {"prefactor_THz": 39.0, "log10_of_the_rate_per_second": {"HSE06": -0.2, "DD-PBE0": -1.1, "HISS": -3.7, "HSE06, relaxed": -0.1}, "range_in_decades": 3.6}, "400 °C": {"prefactor_THz": 37.0, "log10_of_the_rate_per_second": {"HSE06": 2.9, "DD-PBE0": 2.1, "HISS": 0.1, "HSE06, relaxed": 2.9}, "range_in_decades": 2.8}}, "notes": ["At the saddle, in r²SCAN, the highest filled level lies over the conduction edge or within 0.3 eV of it, so in a larger cell the band may take its electrons."]}]}], "note_on_the_runs": "A run of rough relaxations has up to four, with the time of all and the steps of the longest.", "run_times": ["rough r²SCAN relaxations of a search, in our DFT code, 7 runs (167 atoms): 173 to 382 s each on 8 vCPUs (AMD EPYC, Intel Xeon).", "rough r²SCAN bands, with their saddles and descents, in our DFT code, 32 runs (167 atoms): 174 to 1,015 s each on 8 vCPUs (AMD EPYC, Intel Xeon).", "r²SCAN saddle search and single point, in our DFT code, 5 runs (167 atoms): 228 to 506 s each on 8 vCPUs (AMD EPYC).", "single points in HSE06, DD-PBE0, HISS, with the search for lower states, in our DFT code, 8 runs (167 atoms): 37 to 117 s each on one H200.", "HSE06 saddle search and single point, in our DFT code, 3 runs (167 atoms): 29 to 34 s each on one H200.", "r²SCAN relaxation and single point, in our DFT code, 4 runs (167 atoms): 210 to 269 s each on 8 vCPUs (AMD EPYC).", "HSE06 relaxation and single point, in our DFT code, 4 runs (167 atoms): 20 to 30 s each on one H200.", "the whole cell's rough r²SCAN force constants, by finite differences, in our DFT code, 6 runs (167 atoms): 152 to 233 s each on one H200.", "HSE06 saddle search and single point, in our DFT code (167 atoms): 33 s on one H100."]}